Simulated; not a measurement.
{"formula": "CrCmOS2", "space_group": "C2/m", "property": "effective masses", "method": {"name": "r²SCAN without spin–orbit coupling or phonons, as the bare bands' conductivity masses, averaged over each edge's carriers at 300 K", "program": "The DFT code and BoltzTraP2 26.3.1", "known_error": "We have no test on magnets or on f bands, whose masses depend strongly on the functional."}, "notes": ["A carrier's mass is the harmonic mean over directions.", "The distance to the next band is the least at one k-point, among the states within 0.1 eV of the edge.", "The moments are held in their order, which a real crystal may have lost at 300 K. Another order, even of nearly the same energy, can halve or double a heavy mass.", "Values are capped at 50 mₑ. A heavier mass is only rough, and the interpolation's noise can make it far too light.", "In reality an actinide's 5f bands are much changed by spin–orbit coupling and by correlation, which are left out, so the figures for any edge that is made of them are only a rough guide.", "The remaining notes are on the crystal's structure and ground state.", "Nearly all the compounds of Cm from which the hull is built are copies of like elements' compounds, so a missing competing phase is likelier than usual.", "r²SCAN can choose the wrong magnetic order, or give one to a crystal that really has none."], "caution": "Some of these results are doubtful; see the notes after them.", "structure": {"cell": {"a": 11.465, "b": 3.662, "c": 7.861, "beta": 90.37}, "sites": [["Cr", "2a", 0, 0, 0], ["Cr", "2d", 0, 0.5, 0.5], ["Cm", "4i", 0.2336, 0, 0.2926], ["O", "4i", 0.334, 0, 0.5604], ["S", "4i", 0.0453, 0, 0.6986], ["S", "4i", 0.3634, 0, 0.9701]], "relaxed_in": "r²SCAN", "starting_structure": "a guess, made by putting other elements into another crystal's structure, with its cell estimated from like compounds, by learned potentials and a fit to DFT's volumes"}, "values": {"electron_mass_mₑ": 2.0, "electron_masses_by_direction_mₑ": {"along c": 0.78, "along b": 5.5, "along a": "over 50"}, "electron_density_of_states_mass_mₑ": 4.8, "effective_density_of_conduction_states_at_300_K_per_cm3": 2.6e+20, "distance_to_the_next_conduction_band_of_its_spin_eV": 0.77, "hole_mass_mₑ": 0.51, "hole_masses_by_direction_mₑ": {"along b": 0.31, "along a": 0.38, "along c": 14}, "hole_density_of_states_mass_mₑ": 0.94, "effective_density_of_valence_states_at_300_K_per_cm3": 2.3e+19, "distance_to_the_next_valence_band_of_its_spin_eV": 0.65}, "ground_state": {"method": "r²SCAN", "program": "dft", "energy_above_hull_meV_per_atom": 0, "magnetic_order": "antiferromagnetic", "kind_of_order_is_decided_in_this_method": false}, "notes_on_the_results": {"notes": ["Electrons: 0.78 mₑ along c, 5.50 along b and 180 along a, with a harmonic mean of 2.03. Their density-of-states mass, with all bands and valleys, is 4.81 mₑ. At the edge's own wavevector, the next band of its spin lies 1.04 eV higher. Among the states within 0.1 eV of the edge, that vertical distance falls to about 0.77 eV.", "The gap of these bands, 0.77 eV, is well under HSE06's, 1.37, so their edges may be other states than the real ones, or have other shapes.", "The magnetic cell is twice as large as the crystal's primitive cell. That folds the bands, so the next band can be the same one, brought from another wavevector.", "The remaining notes are on the crystal's structure and ground state.", "The magnetic order is undecided, since the lowest states are too close to rank with confidence.", "The gap depends on the order: in r²SCAN and on the same k-points, another state, with a net moment of 4.0 μB per formula unit, has a gap that is 0.13 eV narrower.", "Without a U, the gap in r²SCAN of a compound with moments on an open d shell can be several times too narrow."]}, "run_times": {"this_property": ["r²SCAN single point with band energies, 7 runs (20 atoms, 120 k-points, spin-polarised): from 91 s (bands at 1 k-point) to 3.4 min (bands at 320 k-points) on 16 vCPUs (Intel Xeon), summing to 19 min.", "BoltzTraP2, band interpolation and Boltzmann transport (20 atoms, 4 bands, 818 irreducible k-points): 23 s on 4 vCPUs (AMD EPYC).", "Together these used 5.2 vCPU-hours."]}}